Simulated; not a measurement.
{"formula": "RaPa2N4", "space_group": "Fd-3m", "property": "orbital make-up of the electronic states", "method": {"name": "r²SCAN, with Löwdin's projections of the states", "program": "our DFT code", "known_error": "In our tests on 61 crystals, our DFT code and VASP agreed within 0.05 eV on a centre and 1 point on a share nine times in ten, but another choice of orbitals often changes a share by 10 to 60% of itself, and typically moves a centre by 0.1 eV, or by 0.3 for an early metal's d and 0.7 for a metal's p."}, "notes": ["Our DFT code projects the states on free atoms' orbitals, made orthogonal by Löwdin's method, and our own script averages over energy, so counts and shares are approximate.", "A shell's centre is the mean energy of the middle 80% of its filled states, over all its element's atoms, and its marks are the means around their 10% and 90% points. Its count includes its share of the bonds, so a formally empty shell has one too.", "What a shell has below the lowest energy that is counted, as in the 2s bands of N, O and F, is left out, so its count can be short.", "Energies are from the valence-band top, and states are counted down to −12 eV. A shell may have gaps between its marks, so its centre is a mean and needn't be a level. Weight in a distant band can pull a mark far out, and the centre too.", "In reality the 5f states of Pa are much changed by spin–orbit coupling and by correlation, which are left out, so their figures are only a rough guide.", "The shares of the highest filled and the lowest empty state are means over any states that are degenerate with them. Those within 0.3 eV can differ, since a flatter band nearby can outweigh that state.", "The rest of the states lies in shells that aren't named, such as most elements' outer s, or in no orbital, as between the atoms. Most metals' empty p shells aren't projected on, so their neighbours' counts and shares take in part of that weight.", "The empty d shell of Ra is projected on for the shares, and not for the counts.", "The d shells of Ra and Pa are wide enough to take in part of the neighbours' states, so their weight in the filled states can be too high.", "The remaining notes are on the crystal's structure and ground state.", "Nearly all the compounds of Ra from which the hull is built are copies of like elements' compounds, so a missing competing phase is likelier than usual.", "Few compounds of Pa have been made, so a missing competing phase is likelier than usual.", "The gap in r²SCAN is typically 20 to 30% too narrow, by our tests.", "With spin–orbit coupling a gap in r²SCAN is usually too narrow, so it needn't be nearer the real one than the gap without."], "structure": {"origin_choice": 2, "cell": {"a": 10.246}, "sites": [["Ra", "8a", 0.125, 0.125, 0.125], ["Pa", "16d", 0.5, 0.5, 0.5], ["N", "32e", 0.2774, 0.2774, 0.2774]], "relaxed_in": "r²SCAN", "starting_structure": "a guess, made by putting other elements into another crystal's structure, with its cell estimated from like compounds, by learned potentials and a fit to DFT's volumes"}, "values": {"filled_shells": {"Pa 6d": {"electrons_per_atom": 2.0, "centre_eV": -2.22, "lower_mark_eV": -7.3, "upper_mark_eV": -0.7}, "Pa 5f": {"electrons_per_atom": 1.6, "centre_eV": -0.88, "lower_mark_eV": -4.1, "upper_mark_eV": -0.2}, "N 2p": {"electrons_per_atom": 3.9, "centre_eV": -1.35, "lower_mark_eV": -2.9, "upper_mark_eV": -0.3}}, "shares_within_0.3_eV_of_the_valence_band_top_percent": {"N 2p": 65, "Pa 5f": 23, "Pa 6d": 3, "Ra 6d": 2, "the rest": 6}, "shares_within_0.3_eV_of_the_conduction_band_bottom_percent": {"Pa 5f": 81, "Pa 6d": 10, "Ra 6d": 6, "N 2p": 1, "the rest": 1}, "shares_of_the_highest_filled_state_percent": {"N 2p": 60, "Pa 5f": 31, "the rest": 8}, "shares_of_the_lowest_empty_state_percent": {"Pa 5f": 72, "Ra 6d": 27, "the rest": 1}}, "ground_state": {"method": "r²SCAN", "program": "our DFT code", "energy_above_hull_meV_per_atom": 0, "magnetic_order": "none"}, "run_times": {"this_property": ["Our DFT code, r²SCAN single point with density of states, 2 runs (14 atoms, 5×5×5 k-mesh, 10×10×10 k-mesh for the density of states): 13 to 20 s each on 16 vCPUs.", "Of these, the runs added for the analysis of the shells (methods run: r²SCAN) used 3.5 vCPU-minutes.", "Of these, the runs added for the analysis of the band edges (methods run: r²SCAN) used 5.3 vCPU-minutes.", "A calculation may also rest on runs that weren't added for it."]}}